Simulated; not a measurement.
{"material": "Fm-3m VH₂(111) on P-3m1 ZrS₂(0001)", "family": "metals on semiconductors and insulators", "design": {"substrate": "ZrS2", "film": "VH2", "fit": 1}, "method": "One abrupt interface between two stoichiometric slabs in vacuum, at 0 K, with the film strained to the substrate. Indices are on the axes of each space group's standard setting. Each crystal was relaxed beforehand in r²SCAN+rVV10 in VASP. The learned potential PET-MAD ranked its faces and endings, and with D3 chose the arrangement, and but for magnetic metals and some other magnets set the film's thinning and inner displacements and each slab's far face, which DFT holds as they are. r²SCAN+rVV10 in our DFT code (PAW, 480 eV, dipole correction) relaxed up to 6 Å on each side of the interface, and the same atoms of each slab alone, for up to three pairs of endings. The values are those of the pair with the highest work of separation less the cost of its two cuts, which is the potential's less what the bare slabs gain in DFT. Band edges are those of the unstrained bulk crystals in HSE06, plus any spin–orbit shift from r²SCAN in VASP, lined up by the atoms' potentials in each slab's middle, and followed to the interface along any field there.", "check_against_measurements": {"summary": "The barriers were compared with published measurements on 249 pairs, whatever face was measured and with a pair's two barriers related by its measured gap, and were 0.45 eV off for electrons and 0.53 for holes (root mean square), with the largest misses on wide gaps. Their differences between two substrates under one metal beat predicting none, though for electrons only narrowly without the gaps of over 5 eV, but those between two metals on one substrate didn't: they were 0.44 eV off against 0.38, though 70% of those measured at 0.2 eV or more had the right sign. The works were compared with those of 62 pairs, mostly from liquid drops on ceramics or glass and then raised by 28% (the median by which the solid metals' calculated surface energies exceed their liquids' measured surface tensions), and were 0.76 J/m² too high on average, most of all on nitrides, SiC and diamond, and their differences were worse than predicting none (1.04 against 0.54 J/m²). The dipole is unchecked. Where two metals' barriers were calculated to differ by 0.65 eV or more, the measured difference was typically a third of that, so a ranking of metals is the calculation's, and may not hold in real contacts. The 25 electron barriers that were calculated at 0.6 eV or less, with 1.5 eV or more for holes, were 0.5 eV too low on average. About a fifth of the library was added after this comparison: most of its magnets, ordered alloys and semimetals, every crystal of over 24 atoms, and those with Pr, Nd or a noble gas. Eleven electron barriers with those metals, seven of them Cr's, were then 0.77 eV off, or 0.43 without Cr on BN, which was 2.2 eV too low. Three more were stopped unfinished.", "properties": {"electron barrier": {"bar": "missed, with an error in a change of substrate of 0.63 eV, against a bar of 0.40 and 1.31 for predicting no change", "least_change_taken_as_resolved": "0.65 eV"}, "hole barrier": {"bar": "missed, with an error in a change of substrate of 0.80 eV, against a bar of 0.40 and 1.71 for predicting no change", "least_change_taken_as_resolved": "0.8 eV"}}, "failed": {"a barrier's change between two metals on one substrate": "an error of 0.44 eV, against a bar of 0.40 and 0.38 for predicting no change", "work of separation": "an error in a change of 1.04 J/m², against a bar of 0.45 and 0.54 for predicting no change"}}, "known_limit": "Against measurements of liquid metals on crystals with a gap, this method's works of separation did worse than predicting no change. They are those of ideal, clean faces, and can be many times the measured ones, above all on diamond, SiC and nitrides.", "warnings": ["VH₂ is taken to have no magnetic order, and so has no spin here, whether or not r²SCAN would give it a moment.", "Nothing tests how far the two crystals would react in time, or whether this interface could be grown. Other faces, endings or oxygen contents can give very different values."], "caution": "Some of these results are doubtful; see the notes after them.", "substrate": {"formula": "ZrS2", "space_group": "P-3m1", "lattice_lengths_A": [3.678, 3.678, 5.856], "face": "(0001)", "cells_in_the_ending": 1, "outer_planes_before_relaxing": "S, Zr at 1.4 Å, S at 2.9 Å", "on_the_relaxed_bare_face": "each element's outermost atom lies at a depth of 0.0 Å for S and 1.4 Å for Zr", "hse06_gap_eV": 1.67, "r2scan_rvv10_gap_without_spin_orbit_coupling_eV": 1.17, "spin_orbit_coupling_included": true, "bare_ionisation_energy_eV": 6.84, "bare_electron_affinity_eV": 5.17}, "film": {"formula": "VH2", "space_group": "Fm-3m", "lattice_lengths_A": [4.182, 4.182, 4.182], "face": "(111)", "cells_in_the_ending": 1, "outer_planes_before_relaxing": "H, V at 0.6 Å, H at 1.2 Å, H at 2.4 Å", "on_the_relaxed_bare_face": "each element's outermost atom lies at a depth of 0.0 Å for H and 0.8 Å for V", "note": "The lattice lengths are the unstrained crystal's, and the bare levels the strained film's.", "bare_work_function_eV": 4.42}, "fit": "13 cells of VH₂(111) on 9 of ZrS₂(0001), with [13-4] along [11-20], in 105.4 Å² and 264 atoms; the film is strained by +3.5% and +3.5% in the plane and −2.2% along its normal", "values": {"electron_barrier_eV": 0.21, "hole_barrier_eV": 1.46, "work_of_separation_J_per_m2": 0.64, "shortest_distance_across_A": 2.32, "interface_dipole_eV": -0.96}, "standard_errors": {"electron_barrier_eV": 0.2, "hole_barrier_eV": 0.2, "interface_dipole_eV": 0.2}, "definitions": {"electron_barrier_eV": "The substrate's conduction edge less the Fermi level.", "hole_barrier_eV": "The Fermi level less the substrate's valence edge.", "work_of_separation_J_per_m2": "The energy to part the interface into two relaxed slabs, with the film still strained.", "shortest_distance_across_A": "The shortest distance between an atom of the substrate and one of the film.", "interface_dipole_eV": "How far joining raises the film's levels against the substrate's, from where a common vacuum level puts them.", "standard_errors": "Rough allowances for tied endings, a field in a slab, charge in r²SCAN's bands or a semimetal's gap on the k-mesh. They aren't statistical, and leave out the method's own error."}, "search": ["the learned potential PET-MAD, with D3's dispersion, relaxed 32 placings, and has a work of separation of 0.89 J/m² for this one", "ZrS₂ ends, before relaxing and in one cell of its face, in S, Zr at 1.4 Å, S at 2.9 Å", "VH₂ ends, before relaxing and in one cell of its face, in H, V at 0.6 Å, H at 1.2 Å, H at 2.4 Å"], "other_endings": [], "bonding": "shortest distance across 2.32 Å (H–S, the film's atom first); contacts within 1.17 times their covalent radii and 0.7 Å of both atoms' shortest: V–S 11.4 per nm² at 2.51–2.82 Å", "structure": {"cell_A": [[11.034, 0.0, 0.0], [-5.517, 9.555, 0.0], [0.0, 0.0, 44.8]], "symbols": "S Zr S S Zr S S Zr S S Zr S S Zr S S Zr S S Zr S S Zr S S Zr S S Zr S S Zr S S Zr S S Zr S S Zr S S Zr S S Zr S S Zr S S Zr S S Zr S S Zr S S Zr S S Zr S S Zr S S Zr S S Zr S S Zr S S Zr S S Zr S S Zr S S Zr S S Zr S S Zr S S Zr S S Zr S S Zr S S Zr S H V H H V H H V H H V H H V H H V H H V H H V H H V H H V H H V H H V H H V H H V H H V H H V H H V H H V H H V H H V H H V H H V H H V H H V H H V H H V H H V H H V H H V H H V H H V H H V H H V H H V H H V H H V H H V H H V H H V H H V H H V H H V H H V H H V H H V H H V H H V H H V H H V H H V H H V H H V H", "substrate_atoms": 108, "positions_from_the_learned_potential_A": [[1.84, 1.05, 7.22], [5.51, 9.54, 8.66], [-0.0, 2.12, 10.1], [1.84, 1.06, 13.02], [0.0, 0.0, 14.46], [0.0, 2.12, 15.9], [1.84, 1.06, 18.87], [0.0, 0.0, 20.31], [0.0, 2.12, 21.76], [1.79, 1.16, 24.7], [0.04, 0.05, 26.18], [0.01, 2.13, 27.73], [-0.0, 4.24, 7.22], [9.19, 3.17, 8.66], [-1.84, 5.3, 10.1], [0.0, 4.25, 13.02], [-1.84, 3.19, 14.46], [-1.84, 5.31, 15.9], [0.0, 4.25, 18.87], [-1.84, 3.19, 20.31], [-1.84, 5.31, 21.76], [-0.0, 4.27, 24.79], [-1.82, 3.18, 26.21], [-1.87, 5.32, 27.73], [-1.84, 7.42, 7.22], [7.35, 6.36, 8.66], [-3.68, 8.49, 10.1], [-1.84, 7.43, 13.02], [7.36, 6.37, 14.46], [-3.68, 8.49, 15.9], [-1.84, 7.43, 18.87], [7.36, 6.37, 20.31], [-3.68, 8.49, 21.76], [-1.85, 7.32, 24.67], [7.35, 6.34, 26.16], [-3.46, 8.48, 27.57], [5.52, 1.05, 7.22], [-1.84, 9.54, 8.66], [3.68, 2.12, 10.1], [5.52, 1.06, 13.02], [3.68, 0.0, 14.46], [3.68, 2.12, 15.9], [5.52, 1.06, 18.87], [3.68, 0.0, 20.31], [3.68, 2.12, 21.76], [5.51, 1.08, 24.48], [-1.82, 9.54, 25.89], [3.74, 2.01, 27.47], [3.68, 4.24, 7.22], [1.84, 3.17, 8.66], [1.84, 5.3, 10.1], [3.68, 4.25, 13.02], [1.84, 3.19, 14.46], [1.84, 5.31, 15.9], [3.68, 4.25, 18.87], [1.84, 3.19, 20.31], [1.84, 5.31, 21.76], [3.56, 4.34, 24.67], [1.84, 3.24, 26.22], [1.84, 5.36, 27.73], [1.84, 7.42, 7.22], [-0.0, 6.36, 8.66], [-0.0, 8.49, 10.1], [1.84, 7.43, 13.02], [0.0, 6.37, 14.46], [0.0, 8.49, 15.9], [1.84, 7.43, 18.87], [0.0, 6.37, 20.31], [0.0, 8.49, 21.76], [1.79, 7.38, 24.69], [-0.04, 6.38, 26.21], [0.07, 8.64, 27.48], [9.19, 1.05, 7.22], [1.84, 9.54, 8.66], [7.36, 2.12, 10.1], [9.19, 1.06, 13.02], [7.36, 0.0, 14.46], [7.36, 2.12, 15.9], [9.19, 1.06, 18.87], [7.36, 0.0, 20.31], [7.36, 2.12, 21.76], [9.31, 1.14, 24.67], [7.37, 0.07, 25.89], [7.2, 2.15, 27.47], [7.35, 4.24, 7.22], [5.51, 3.17, 8.66], [5.52, 5.3, 10.1], [7.36, 4.25, 13.02], [5.52, 3.19, 14.46], [5.52, 5.31, 15.9], [7.36, 4.25, 18.87], [5.52, 3.19, 20.31], [5.52, 5.31, 21.76], [7.43, 4.27, 24.69], [5.46, 3.2, 25.88], [5.37, 5.16, 27.57], [5.52, 7.42, 7.22], [3.67, 6.36, 8.66], [3.68, 8.49, 10.1], [5.52, 7.43, 13.02], [3.68, 6.37, 14.46], [3.68, 8.49, 15.9], [5.52, 7.43, 18.87], [3.68, 6.37, 20.31], [3.68, 8.49, 21.76], [5.51, 7.46, 24.79], [3.62, 6.42, 26.17], [3.59, 8.73, 27.57], [-0.85, 7.69, 37.58], [0.43, 8.91, 36.86], [-1.27, 9.41, 36.42], [0.42, 8.93, 35.12], [-1.28, 9.42, 34.58], [-0.85, 7.71, 34.04], [-1.27, 9.43, 32.78], [-0.86, 7.72, 32.22], [0.4, 8.94, 31.7], [-0.97, 7.73, 30.44], [0.31, 8.88, 29.89], [-1.38, 9.49, 29.44], [2.55, 0.34, 37.58], [3.82, 1.56, 36.86], [2.12, 2.06, 36.42], [3.82, 1.58, 35.12], [2.12, 2.07, 34.58], [2.54, 0.36, 34.04], [2.12, 2.08, 32.77], [2.55, 0.38, 32.22], [3.83, 1.59, 31.69], [2.48, 0.53, 30.43], [3.83, 1.69, 29.89], [2.13, 2.18, 29.51], [-3.82, 6.95, 37.58], [-2.54, 8.18, 36.86], [-4.24, 8.67, 36.42], [-2.55, 8.2, 35.12], [-4.25, 8.69, 34.58], [-3.82, 6.97, 34.04], [-4.24, 8.71, 32.79], [-3.8, 6.98, 32.27], [-2.54, 8.22, 31.77], [-3.8, 7.01, 30.49], [-2.72, 8.36, 30.01], [-4.41, 8.78, 29.71], [0.43, 2.54, 37.58], [1.7, 3.77, 36.86], [0.0, 4.26, 36.42], [1.69, 3.79, 35.12], [-0.0, 4.28, 34.58], [0.42, 2.56, 34.04], [-0.0, 4.28, 32.76], [0.43, 2.57, 32.24], [1.71, 3.78, 31.71], [0.51, 2.68, 30.48], [1.77, 3.94, 29.93], [-0.01, 4.27, 29.45], [5.09, 9.16, 37.58], [0.85, 0.83, 36.86], [10.19, 1.32, 36.42], [0.85, 0.85, 35.12], [10.18, 1.34, 34.58], [5.09, 9.18, 34.04], [10.17, 1.35, 32.78], [5.07, 9.19, 32.27], [0.84, 0.85, 31.75], [5.04, 9.17, 30.49], [0.72, 0.99, 29.98], [10.03, 1.15, 29.6], [4.25, 6.22, 37.58], [5.52, 7.44, 36.86], [3.82, 7.94, 36.42], [5.51, 7.46, 35.12], [3.82, 7.95, 34.58], [4.24, 6.24, 34.04], [3.79, 7.95, 32.79], [4.24, 6.21, 32.27], [5.51, 7.46, 31.93], [4.26, 6.19, 30.49], [5.51, 7.46, 30.23], [3.81, 7.75, 29.71], [-1.7, 4.75, 37.58], [-0.42, 5.97, 36.86], [-2.12, 6.47, 36.42], [-0.43, 5.99, 35.12], [-2.12, 6.48, 34.58], [-1.7, 4.77, 34.04], [-2.1, 6.48, 32.78], [-1.7, 4.76, 32.24], [-0.43, 6.01, 31.71], [-1.63, 4.63, 30.48], [-0.61, 5.97, 29.94], [-2.21, 6.7, 29.6], [8.49, 1.81, 37.58], [-1.27, 3.03, 36.86], [8.06, 3.53, 36.42], [-1.28, 3.05, 35.12], [8.06, 3.54, 34.58], [8.48, 1.83, 34.04], [8.07, 3.53, 32.77], [8.47, 1.81, 32.22], [-1.29, 3.04, 31.72], [8.51, 1.71, 30.44], [-1.17, 2.89, 29.95], [8.16, 3.47, 29.52], [2.12, 8.42, 37.58], [8.91, 0.09, 36.86], [7.21, 0.59, 36.42], [8.91, 0.11, 35.12], [7.21, 0.6, 34.58], [2.12, 8.44, 34.04], [7.2, 0.6, 32.77], [2.09, 8.44, 32.22], [8.88, 0.1, 31.77], [1.99, 8.29, 30.43], [3.32, 9.43, 30.01], [7.19, 0.47, 29.45], [1.28, 5.48, 37.58], [2.55, 6.71, 36.86], [0.85, 7.2, 36.42], [2.54, 6.73, 35.12], [0.85, 7.22, 34.58], [1.27, 5.5, 34.04], [0.83, 7.21, 32.77], [1.26, 5.5, 32.24], [2.54, 6.72, 31.75], [1.12, 5.5, 30.48], [2.48, 6.54, 29.98], [0.74, 7.16, 29.52], [6.37, 4.01, 37.58], [7.64, 5.24, 36.86], [5.94, 5.73, 36.42], [7.64, 5.26, 35.12], [5.94, 5.75, 34.58], [6.36, 4.03, 34.04], [5.95, 5.72, 32.79], [6.38, 4.01, 32.22], [7.64, 5.26, 31.75], [6.55, 3.99, 30.44], [7.82, 5.28, 29.99], [6.11, 5.84, 29.71], [5.52, 1.07, 37.58], [6.79, 2.3, 36.86], [5.09, 2.79, 36.42], [6.79, 2.32, 35.12], [5.09, 2.81, 34.58], [5.51, 1.09, 34.04], [5.1, 2.79, 32.78], [5.51, 1.09, 32.2], [6.79, 2.3, 31.7], [5.51, 1.09, 30.4], [6.88, 2.24, 29.9], [5.21, 2.85, 29.44], [3.4, 3.28, 37.58], [4.67, 4.5, 36.86], [2.97, 5.0, 36.42], [4.67, 4.52, 35.12], [2.97, 5.01, 34.58], [3.39, 3.3, 34.04], [2.96, 4.99, 32.78], [3.41, 3.29, 32.22], [4.68, 4.5, 31.77], [3.48, 3.37, 30.43], [4.9, 4.57, 30.0], [3.21, 4.97, 29.6]], "relaxed_positions_A": [[1.84, 1.05, 7.22], [5.51, 9.54, 8.66], [-0.0, 2.12, 10.1], [1.84, 1.06, 13.02], [0.0, 0.0, 14.46], [0.0, 2.12, 15.9], [1.84, 1.06, 18.87], [0.0, 0.0, 20.31], [0.0, 2.12, 21.76], [1.79, 1.13, 24.71], [0.05, 0.06, 26.22], [0.01, 2.16, 27.75], [-0.0, 4.24, 7.22], [9.19, 3.17, 8.66], [-1.84, 5.3, 10.1], [0.0, 4.25, 13.02], [-1.84, 3.19, 14.46], [-1.84, 5.31, 15.9], [0.0, 4.25, 18.87], [-1.84, 3.19, 20.31], [-1.84, 5.31, 21.76], [-0.01, 4.26, 24.74], [-1.8, 3.18, 26.2], [-1.85, 5.3, 27.74], [-1.84, 7.42, 7.22], [7.35, 6.36, 8.66], [-3.68, 8.49, 10.1], [-1.84, 7.43, 13.02], [7.36, 6.37, 14.46], [-3.68, 8.49, 15.9], [-1.84, 7.43, 18.87], [7.36, 6.37, 20.31], [-3.68, 8.49, 21.76], [-1.87, 7.33, 24.69], [7.36, 6.31, 26.21], [-3.47, 8.49, 27.6], [5.52, 1.05, 7.22], [-1.84, 9.54, 8.66], [3.68, 2.12, 10.1], [5.52, 1.06, 13.02], [3.68, 0.0, 14.46], [3.68, 2.12, 15.9], [5.52, 1.06, 18.87], [3.68, 0.0, 20.31], [3.68, 2.12, 21.76], [5.51, 1.07, 24.5], [-1.81, 9.53, 25.9], [3.74, 2.02, 27.51], [3.68, 4.24, 7.22], [1.84, 3.17, 8.66], [1.84, 5.3, 10.1], [3.68, 4.25, 13.02], [1.84, 3.19, 14.46], [1.84, 5.31, 15.9], [3.68, 4.25, 18.87], [1.84, 3.19, 20.31], [1.84, 5.31, 21.76], [3.58, 4.33, 24.69], [1.82, 3.25, 26.21], [1.81, 5.34, 27.74], [1.84, 7.42, 7.22], [-0.0, 6.36, 8.66], [-0.0, 8.49, 10.1], [1.84, 7.43, 13.02], [0.0, 6.37, 14.46], [0.0, 8.49, 15.9], [1.84, 7.43, 18.87], [0.0, 6.37, 20.31], [0.0, 8.49, 21.76], [1.81, 7.39, 24.7], [-0.05, 6.36, 26.2], [0.06, 8.63, 27.51], [9.19, 1.05, 7.22], [1.84, 9.54, 8.66], [7.36, 2.12, 10.1], [9.19, 1.06, 13.02], [7.36, 0.0, 14.46], [7.36, 2.12, 15.9], [9.19, 1.06, 18.87], [7.36, 0.0, 20.31], [7.36, 2.12, 21.76], [9.3, 1.11, 24.69], [7.36, 0.06, 25.91], [7.21, 2.14, 27.51], [7.35, 4.24, 7.22], [5.51, 3.17, 8.66], [5.52, 5.3, 10.1], [7.36, 4.25, 13.02], [5.52, 3.19, 14.46], [5.52, 5.31, 15.9], [7.36, 4.25, 18.87], [5.52, 3.19, 20.31], [5.52, 5.31, 21.76], [7.41, 4.27, 24.7], [5.47, 3.19, 25.9], [5.38, 5.14, 27.6], [5.52, 7.42, 7.22], [3.67, 6.36, 8.66], [3.68, 8.49, 10.1], [5.52, 7.43, 13.02], [3.68, 6.37, 14.46], [3.68, 8.49, 15.9], [5.52, 7.43, 18.87], [3.68, 6.37, 20.31], [3.68, 8.49, 21.76], [5.51, 7.45, 24.85], [3.61, 6.41, 26.21], [3.58, 8.7, 27.6], [-0.85, 7.69, 37.7], [0.42, 8.92, 36.98], [-1.28, 9.41, 36.54], [0.41, 8.93, 35.24], [-1.28, 9.43, 34.7], [-0.86, 7.71, 34.16], [-1.26, 9.43, 32.89], [-0.84, 7.72, 32.33], [0.41, 8.94, 31.79], [-0.95, 7.74, 30.52], [0.34, 8.89, 30.0], [-1.36, 9.48, 29.48], [2.54, 0.34, 37.7], [3.81, 1.57, 36.98], [2.11, 2.06, 36.54], [3.81, 1.58, 35.24], [2.11, 2.08, 34.7], [2.54, 0.36, 34.16], [2.12, 2.07, 32.89], [2.56, 0.37, 32.33], [3.83, 1.58, 31.79], [2.52, 0.47, 30.53], [3.82, 1.66, 30.0], [2.12, 2.12, 29.54], [-3.83, 6.95, 37.7], [-2.55, 8.18, 36.98], [-4.25, 8.67, 36.54], [-2.56, 8.2, 35.24], [-4.25, 8.69, 34.7], [-3.83, 6.97, 34.16], [-4.24, 8.71, 32.91], [-3.8, 6.98, 32.37], [-2.54, 8.22, 31.85], [-3.8, 6.99, 30.59], [-2.67, 8.3, 30.09], [-4.38, 8.74, 29.72], [0.42, 2.54, 37.7], [1.69, 3.77, 36.98], [-0.01, 4.26, 36.54], [1.69, 3.79, 35.24], [-0.01, 4.28, 34.7], [0.41, 2.56, 34.16], [-0.0, 4.27, 32.89], [0.41, 2.56, 32.34], [1.71, 3.77, 31.83], [0.47, 2.62, 30.57], [1.75, 3.87, 30.08], [0.0, 4.27, 29.57], [5.09, 9.16, 37.7], [0.84, 0.83, 36.98], [10.18, 1.32, 36.54], [0.84, 0.85, 35.24], [10.17, 1.34, 34.7], [5.08, 9.18, 34.16], [10.16, 1.35, 32.9], [5.07, 9.18, 32.37], [0.84, 0.84, 31.88], [5.06, 9.17, 30.59], [0.78, 0.9, 30.14], [10.08, 1.18, 29.64], [4.24, 6.22, 37.7], [5.51, 7.45, 36.98], [3.81, 7.94, 36.54], [5.51, 7.46, 35.24], [3.81, 7.96, 34.7], [4.23, 6.24, 34.16], [3.79, 7.94, 32.91], [4.24, 6.2, 32.37], [5.51, 7.46, 31.99], [4.26, 6.19, 30.59], [5.52, 7.45, 30.28], [3.83, 7.79, 29.72], [-1.7, 4.75, 37.7], [-0.43, 5.98, 36.98], [-2.13, 6.47, 36.54], [-0.44, 5.99, 35.24], [-2.13, 6.49, 34.7], [-1.71, 4.77, 34.16], [-2.1, 6.49, 32.9], [-1.69, 4.77, 32.34], [-0.42, 6.0, 31.84], [-1.66, 4.69, 30.57], [-0.53, 5.99, 30.09], [-2.19, 6.63, 29.64], [8.48, 1.81, 37.7], [-1.28, 3.04, 36.98], [8.06, 3.53, 36.54], [-1.28, 3.05, 35.24], [8.05, 3.55, 34.7], [8.48, 1.83, 34.16], [8.07, 3.54, 32.89], [8.47, 1.83, 32.32], [-1.29, 3.04, 31.83], [8.5, 1.72, 30.52], [-1.22, 2.95, 30.08], [8.12, 3.5, 29.54], [2.12, 8.43, 37.7], [8.91, 0.1, 36.98], [7.21, 0.59, 36.54], [8.9, 0.11, 35.24], [7.2, 0.6, 34.7], [2.11, 8.44, 34.16], [7.2, 0.6, 32.89], [2.1, 8.44, 32.33], [8.89, 0.1, 31.85], [2.03, 8.35, 30.53], [3.36, 9.5, 30.09], [7.2, 0.48, 29.48], [1.27, 5.48, 37.7], [2.54, 6.71, 36.98], [0.84, 7.2, 36.54], [2.54, 6.73, 35.24], [0.84, 7.22, 34.7], [1.26, 5.5, 34.16], [0.84, 7.21, 32.89], [1.28, 5.48, 32.34], [2.55, 6.72, 31.88], [1.2, 5.5, 30.57], [2.52, 6.63, 30.14], [0.8, 7.17, 29.55], [6.36, 4.01, 37.7], [7.63, 5.24, 36.98], [5.93, 5.73, 36.54], [7.63, 5.26, 35.24], [5.93, 5.75, 34.7], [6.36, 4.03, 34.16], [5.96, 5.72, 32.91], [6.37, 4.0, 32.33], [7.64, 5.25, 31.87], [6.48, 3.98, 30.53], [7.73, 5.28, 30.13], [6.06, 5.82, 29.71], [5.51, 1.07, 37.7], [6.78, 2.3, 36.98], [5.09, 2.79, 36.54], [6.78, 2.32, 35.24], [5.08, 2.81, 34.7], [5.51, 1.09, 34.16], [5.09, 2.79, 32.89], [5.52, 1.09, 32.31], [6.79, 2.3, 31.79], [5.51, 1.08, 30.48], [6.86, 2.25, 30.0], [5.19, 2.84, 29.48], [3.39, 3.28, 37.7], [4.66, 4.51, 36.98], [2.96, 5.0, 36.54], [4.66, 4.52, 35.24], [2.96, 5.02, 34.7], [3.38, 3.3, 34.16], [2.97, 4.98, 32.9], [3.4, 3.27, 32.32], [4.68, 4.49, 31.85], [3.47, 3.35, 30.52], [4.82, 4.56, 30.09], [3.15, 4.99, 29.64]], "largest_force_eV_per_A": 0.055}, "notes_on_the_results": {"warnings": ["The Fermi level has reached r²SCAN's own conduction band, whose carriers hold it back, so the barriers are less sure. The edges are read just behind the relaxed atoms."]}, "run_times": ["structure search with the learned potential PET-MAD and D3 (264 atoms): 671 s on 16 vCPUs (AMD EPYC).", "r²SCAN+rVV10 potentials and edges of a bulk crystal in our DFT code (3 atoms): 11 s on 16 vCPUs (Intel Xeon).", "HSE06 band edges of a bulk crystal in our DFT code (3 atoms): 8 s on 16 vCPUs (AMD EPYC).", "r²SCAN+rVV10 relaxation of a slab in our DFT code, 3 runs (108 to 264 atoms): 58 to 2,355 s each on 16 vCPUs (Intel Xeon).", "r²SCAN+rVV10 single point of a slab in our DFT code (264 atoms): 659 s on 60 vCPUs (Intel Xeon).", "r²SCAN+rVV10 single point of a slab in our DFT code, 2 runs (108 to 156 atoms): 128 to 272 s each on 16 vCPUs (Intel Xeon)."]}